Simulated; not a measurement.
{"property": "cleavage with guests", "host": "Co", "host_structure": "hcp", "plane": "(0 0 0 1)", "guest": "Al on Co sites", "coverage": "4.78 per nm², which is 1 in 4 of the plane's own cells", "series": ["The cleavage of hcp Co on (0 0 0 1), with guests on Co sites, 1 in 4 cells", "The cleavage of hcp Co on (0 0 0 1), with Al on Co sites"], "definition": "The guests lie in an ordered sheet at the cut. The work of separation is the energy to part the crystal at a cut, per unit area, and so is the sum of the two new faces' energies. The rigid one moves the two sides apart with no atom relaxed, and the traction is its slope with the opening. The relaxed work's change for each guest is the guest's energy on the new face less that in the crystal, which is the segregation energy in Rice and Wang's theory of embrittlement. A negative one weakens the crystal. The number of guests is fixed, as in a fast fracture, and every cell is neutral. The relaxed work takes them from their lowest form in the crystal to their lowest on a face, and the rigid one parts the crystal as it has relaxed around them. The rigid values are those of one cut. The cut one layer further along, or one that leaves the guests on the other half, can be weaker. Other defects of the same atoms in the crystal, such as an interstitial guest beside a vacancy, weren't searched, and may be lower. The z axis is the plane's normal, so a slab's upper face is (0 0 0 1).", "method": "PBEsol in VASP 6.6.1 (a patched build), on 32 sites that are 15.9 Å thick, in a cell of 4.91 × 4.91 Å at 60°, with about 12.5 Å of vacuum once they're apart. The learned potential PET-OMat ranked the plane's cuts, of which PBEsol's lowest was taken, and searched the clean faces for a reconstruction in this cell. It then relaxed the guest from the faces' outermost Co sites, and from each sort of Co site in the crystal, in 22 relaxations. PBEsol relaxed the lowest forms, and every value and structure here is DFT's. In the crystal the plane's lattice and the cell's lean were held, and its height relaxed on the coarser mesh, so the traction at no opening isn't quite zero. The guest was given no moment of its own in its relaxations. Proposed forms in which a layer peels off, or a whole dense plane of a clean face slides onto other sites, were left out, since in a metastable crystal they begin another phase. The slab's middle, with 8 of its atoms, was held as in the crystal. The rest was relaxed on 36 k-points, and the energy is on 81 k-points, with Methfessel–Paxton smearing of 0.16 eV and, where its faces differ, a dipole correction. A relaxation had that only if the slab has a gap and its two vacuum levels differ by over 1 eV. The closed cell has the same points in the plane, and its cut was opened by lengthening its third vector, with fewer points along that as it opens, which can move the curve's tail by up to 3% of the work. All values are from plane waves to 600 eV and the PAW datasets Co_sv_GW and Al. Stresses were corrected for the basis's Pulay stress. The runs had collinear spin, from a ferromagnetic start. r²SCAN, RPBE and r²SCAN+rVV10 repeated the key energies, and the traction at PBEsol's peak, as single points on its structures, strained to their own lattices, but for r²SCAN+rVV10, which is on r²SCAN's. The other functionals had the starting moments of PBEsol's magnetic states, and tried no others. Bader's charges are from critic2. Neighbours are listed out to 2.98 Å, or to 1.22 times the nearest one's distance if that is more, and gaps are those on the k-mesh. There is no spin–orbit coupling, zero-point motion or temperature.", "known_errors": "On the cases calculated so far, the main method missed its check against published measurements, most of them taken from abstracts or at second hand: against solutes' measured enthalpies of segregation to elements' surfaces, the sign was right in 63 of 69. The size was off by 85% (0.33 eV) at the median of 30, and typically 1.7 times the measured one, and the order was right in 87% of the pairs whose measurements differ by over 30%. In a few tests, a finer k-mesh, a thicker slab or single points in a second code, our DFT code, moved a guest's change in the relaxed work by about 0.01 eV, or under 1% of its cell's work. A harder search of 9 random cases moved none by over 0.01 eV. Those forms are included, but a face, or a guest on a site, may have a lower one too. The changes in the rigid work and the traction depend far more on the guest's form, and on how it lies to the cut: with N in AlN, two equally low forms give the first as 0.0 and −1.0 eV. r²SCAN overstates ferromagnetic metals' moments, so PBEsol is the main method here.", "change_in_the_relaxed_work_eV_per_guest": {"PBEsol": -0.54, "r2SCAN": -0.6, "RPBE": -0.45, "r2SCAN+rVV10": -0.66}, "agreement_on_that_change": "The methods agree on the sign. They span 0.21 eV, or 37% of their mean size.", "change_in_the_relaxed_work_percent": {"PBEsol": -8.1, "r2SCAN": -10.3, "RPBE": -8.7, "r2SCAN+rVV10": -9.9}, "change_in_the_rigid_work_eV_per_guest": {"PBEsol": -0.43, "r2SCAN": -0.52, "RPBE": -0.39, "r2SCAN+rVV10": -0.57}, "change_in_the_peak_traction_percent": {"PBEsol": -5.1, "r2SCAN": -6.7, "RPBE": -5.6, "r2SCAN+rVV10": -7.0}, "agreement_on_the_traction's_change": "The methods agree on the sign. They span 1.9 percentage points, or 31% of their mean size.", "relaxed_work_of_separation_J_per_m2": {"with_guests": {"PBEsol": 4.65, "r2SCAN": 3.93, "RPBE": 3.47, "r2SCAN+rVV10": 4.57}, "clean": {"PBEsol": 5.07, "r2SCAN": 4.38, "RPBE": 3.8, "r2SCAN+rVV10": 5.07}}, "peak_traction_GPa": {"with_guests": {"PBEsol": 34.4, "r2SCAN": 32.4, "RPBE": 27.3, "r2SCAN+rVV10": 34.3}, "clean": {"PBEsol": 36.3, "r2SCAN": 34.7, "RPBE": 28.9, "r2SCAN+rVV10": 36.9}}, "cut": {"bonds_broken_in_the_cell": "12 Co–Co of 2.44 Å", "outermost_atoms": "4 Co on both faces", "gap_between_its_atomic_planes_ang": 1.98}, "perfect_crystal_PBEsol": {"space_group": "P6_3/mmc (194)", "conventional_cell_to_which_the_indices_refer": {"a_ang": 2.457, "c_ang": 3.969, "gamma": 120.0}, "atoms": [{"element": "Co", "neighbours_ang": "6 Co at 2.439, 6 Co at 2.457", "bader_charge_e": 0.0, "moment_muB": 1.64}]}, "guest_in_the_crystal_PBEsol": {"distance_from_the_cut's_middle_ang": 1.02, "neighbours_ang": "6 Co at 2.457, 6 Co at 2.491", "bader_charge_e": 1.94, "moment_muB": -0.06, "expansion_along_the_normal_on_the_coarser_mesh_ang": 0.08, "that_on_the_finer_mesh_estimated_from_its_remaining_stress_ang": 0.05, "starts_on_the_coarser_mesh": [{"start": "one of the search's", "ended": "as the one given"}], "structure": {"cell_ang": [[4.915, 0.0, 0.0], [2.457, 4.256, 0.0], [0.0, 0.0, 15.951]], "atoms_ang": ["Co -1.229 -0.718 1.045", "Co -1.229 0.709 3.016", "Co -1.229 -0.711 4.994", "Co -1.229 0.709 6.979", "Co -1.229 -0.711 8.963", "Co -1.229 0.709 10.941", "Co -1.229 -0.718 12.912", "Co 0.007 1.423 1.045", "Co 0.000 2.837 3.001", "Co 0.001 1.419 4.994", "Co 0.000 2.838 6.979", "Co 0.001 1.419 8.963", "Co 0.000 2.837 10.956", "Co 0.007 1.423 12.912", "Co 0.003 2.836 14.954", "Co 1.229 -0.709 0.984", "Co 1.229 0.709 3.001", "Co 1.229 -0.709 4.999", "Co 1.229 0.709 6.979", "Co 1.229 -0.709 8.958", "Co 1.229 0.709 10.956", "Co 1.229 -0.709 12.974", "Co 1.229 0.713 14.954", "Co 2.450 1.423 1.045", "Co 2.457 2.837 3.001", "Co 2.456 1.419 4.994", "Co 2.458 2.838 6.979", "Co 2.456 1.419 8.963", "Co 2.457 2.837 10.956", "Co 2.450 1.423 12.912", "Co 2.454 2.836 14.954", "Al -1.229 0.709 14.954"]}}, "guest_on_a_face_PBEsol": {"face": "upper", "height_over_the_host's_outermost_atom_ang": 0.32, "neighbours_ang": "6 Co at 2.479, 3 Co at 2.653", "bader_charge_e": 1.48, "moment_muB": -0.05, "work_function_eV": {"upper_face": 4.88, "lower_face": 5.14}, "moment_muB_per_cell": 48.61, "starts_on_the_coarser_mesh": [{"start": "one of the search's", "ended": "as the one given"}], "structure": {"cell_ang": [[4.915, 0.0, 0.0], [2.457, 4.256, 0.0], [0.0, 0.0, 26.4]], "atoms_ang": ["Co -1.229 -0.709 6.298", "Co -1.229 0.710 8.226", "Co -1.229 -0.708 10.236", "Co -1.229 0.710 12.203", "Co -1.229 -0.709 14.188", "Co -1.229 0.710 16.152", "Co -1.229 -0.697 18.150", "Co 0.000 1.419 6.298", "Co -0.001 2.838 8.224", "Co -0.001 1.418 10.236", "Co 0.000 2.838 12.203", "Co 0.000 1.419 14.188", "Co 0.007 2.834 16.175", "Co -0.011 1.413 18.150", "Co 0.000 2.837 20.075", "Co 1.228 -0.709 6.300", "Co 1.228 0.709 8.224", "Co 1.228 -0.709 10.234", "Co 1.228 0.710 12.203", "Co 1.228 -0.709 14.188", "Co 1.228 0.718 16.175", "Co 1.228 -0.709 18.145", "Co 1.228 0.710 20.075", "Co 2.457 1.419 6.298", "Co 2.457 2.838 8.224", "Co 2.458 1.418 10.236", "Co 2.457 2.838 12.203", "Co 2.457 1.419 14.188", "Co 2.450 2.834 16.175", "Co 2.468 1.413 18.150", "Co 2.456 2.837 20.075", "Al -1.229 0.710 20.400"]}}, "clean_slab_PBEsol": {"work_function_eV": 5.13, "moment_muB_per_cell": 51.3, "largest_move_from_the_crystal's_sites_ang": 0.04}, "rigid_opening_with_guests_PBEsol": {"columns": ["opening_ang", "energy_J_per_m2", "traction_GPa", "largest_moment_muB"], "rows": ["0 | 0.0 | 0.58 | 1.65", "0.25 | 0.407 | 27.2 | 1.68", "0.45 | 1.036 | 33.9 | 1.73", "0.54 | 1.345 | 34.4 | 1.74", "0.65 | 1.72 | 33.7 | 1.75", "0.9 | 2.51 | 28.8 | 1.76", "1.4 | 3.646 | 16.7 | 1.78", "2.2 | 4.489 | 5.69 | 1.77", "apart | 4.819 | – | 1.77"]}, "rigid_opening_clean_PBEsol": {"columns": ["opening_ang", "energy_J_per_m2", "traction_GPa", "largest_moment_muB"], "rows": ["0 | 0.0 | -0.28 | 1.64", "0.25 | 0.416 | 28.7 | 1.7", "0.45 | 1.076 | 35.7 | 1.74", "0.54 | 1.403 | 36.3 | 1.75", "0.65 | 1.801 | 35.6 | 1.76", "0.9 | 2.638 | 30.7 | 1.77", "1.4 | 3.866 | 18.5 | 1.77", "2.2 | 4.782 | 6.15 | 1.76", "apart | 5.146 | – | 1.75"]}, "run_times": ["PBEsol relaxation of the crystal, in VASP (2 atoms): 621 s on 16 vCPUs (AMD EPYC).", "a search of cuts and their faces on the learned potential PET-OMat (8 atoms): 59 s on 16 vCPUs (Intel Xeon).", "PBEsol relaxation of a slab, in VASP (8 atoms): 302 s on 16 vCPUs (AMD EPYC).", "PBEsol relaxation of a slab, from a shake, in VASP (8 atoms): 1,439 s on 16 vCPUs (AMD EPYC).", "a search of faces in a wider cell on the learned potential PET-OMat (32 atoms): 174 s on 16 vCPUs (AMD EPYC).", "PBEsol relaxation of a slab, in VASP, 2 runs (32 atoms): 1,550 to 3,430 s each on 32 vCPUs (AMD EPYC).", "PBEsol relaxation of a slab, from a shake, in VASP (32 atoms): 11,668 s on 32 vCPUs (AMD EPYC).", "a search of a guest's sites on the learned potential PET-OMat (32 atoms): 42 s on 16 vCPUs (AMD EPYC).", "PBEsol single point of the closed cell, in VASP, 3 runs (32 atoms): 987 to 1,198 s each on 32 vCPUs (AMD EPYC, Intel Xeon).", "PBEsol single point of a slab, in VASP, 4 runs (32 atoms): 1,635 to 2,062 s each on 32 vCPUs (AMD EPYC, Intel Xeon).", "PBEsol single point of a partly opened cut, in VASP, 14 runs (32 atoms): 1,065 to 1,922 s each on 32 vCPUs (AMD EPYC, Intel Xeon).", "r²SCAN relaxation of the crystal, in VASP (2 atoms): 538 s on 16 vCPUs (AMD EPYC).", "r²SCAN single point of the closed cell, in VASP, 2 runs (32 atoms): 1,432 to 2,237 s each on 32 vCPUs (AMD EPYC).", "r²SCAN single point of a slab, in VASP, 4 runs (32 atoms): 1,884 to 4,876 s each on 32 vCPUs (AMD EPYC, Intel Xeon).", "r²SCAN single point of a partly opened cut, in VASP, 2 runs (32 atoms): 1,982 to 2,935 s each on 32 vCPUs (AMD EPYC).", "RPBE relaxation of the crystal, in VASP (2 atoms): 219 s on 16 vCPUs (AMD EPYC).", "RPBE single point of the closed cell, in VASP, 2 runs (32 atoms): 1,320 to 1,476 s each on 32 vCPUs (AMD EPYC).", "RPBE single point of a slab, in VASP, 4 runs (32 atoms): 1,266 to 3,086 s each on 32 vCPUs (AMD EPYC, Intel Xeon).", "RPBE single point of a partly opened cut, in VASP, 2 runs (32 atoms): 1,235 to 1,412 s each on 32 vCPUs (Intel Xeon).", "r²SCAN+rVV10 single point of the closed cell, in VASP, 2 runs (32 atoms): 2,152 to 2,231 s each on 32 vCPUs (AMD EPYC, Intel Xeon).", "r²SCAN+rVV10 single point of a slab, in VASP, 4 runs (32 atoms): 2,270 to 3,905 s each on 32 vCPUs (AMD EPYC, Intel Xeon).", "r²SCAN+rVV10 single point of a partly opened cut, in VASP, 2 runs (32 atoms): 2,996 to 3,358 s each on 32 vCPUs (AMD EPYC).", "PBEsol relaxation of the crystal with its guest, in VASP (32 atoms): 2,665 s on 32 vCPUs (AMD EPYC)."]}